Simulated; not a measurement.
{"property": "how strain changes a point defect's energies", "host": "monoclinic HfO2", "formula": "HfO2", "defect": "a vacancy of O paired with an interstitial H", "symbol": "v_O–H_i", "method": "Plane-wave PAW DFT, in a supercell of 144 sites with one k-point away from Γ, Gaussian smearing of 0.01 eV and no symmetry, at 0 K and without vibrations, dispersion or spin–orbit coupling. Each charge starts from its own lowest site, structure and spin, which a search of many sites, rebonded shapes and random moves had found in r²SCAN and HSE06, without strain and with an older build. HSE06 relaxed the atoms to 0.005 eV/Å without strain, and to 0.01 at each strain of the series. DD-r²SCAN and r²SCAN each moved the atoms again, without strain. Each method has its own lattice and elastic constants, and its cutoff's middle is 510 eV in HSE06, 570 eV in DD-r²SCAN and 570 eV in r²SCAN. DD-r²SCAN is a dielectric-dependent global hybrid on r²SCAN, whose 22.0% of exact exchange is the inverse of r²SCAN's optical permittivity. Each relaxed cell was searched for lower electronic states, with an open shell's net spin held. A strained one starts from the unstrained structure and magnetic order, so another form may come lower under strain. Dipoles come from the stress less the perfect supercell's, averaged over the defect's own symmetry. Charged formation energies have Kumagai and Oba's correction, with r²SCAN's static permittivity and its slope in the strain. Their dipoles take the band edge's own slope, in place of the program's estimated offset.", "known_error": "Against measurements, and as a share of their mean size, HSE06 missed the volumes of 12 dopants in Si, Ge, GaAs and diamond by 20% on average, the pressure shifts of 16 levels in Si, Ge, GaAs and InP by 19%, and the traceless dipoles of 6 defects in Si and diamond by 26%, with every clear sign right. Most of those levels' shifts are largely the band's own. No other host was checked, and so no oxide or nitride.", "definitions": "Strain and stress are positive in tension. The conventional cell's a lies along x and its b in the plane of x and y, and tensors are listed as xx, yy, zz, yz, xz and xy. The elastic dipole is minus the formation energy's slope in the strain, with the atoms' chemical potentials fixed. The relaxation volume is that energy's slope in the pressure, where 1 Å³ is 6.24 meV/GPa. It's the crystal's change of volume at a fixed number of sites. An atom's listed neighbours are only its nearest, and may leave out bonds that are over about a tenth longer. So these volumes and the series leave out the new site that a vacancy's atom may take elsewhere, which its formation volume and enthalpy would include. A charged defect's values depend on where its electrons go, and have the Fermi level tied to the valence band's top unless they name the conduction band. Where a strain splits either edge, dipoles and slopes take its mean, while the series takes the highest valence state and the lowest conduction one. Under biaxial strain the crystal is a film on the named plane with a free face, and under uniaxial stress a bar along the named direction with free sides, both by linear elasticity. The values hold only for the printed form and its copies under the host's symmetry. Any form on an unlike site or along an unlike bond wasn't strained, though it can lie close in energy and have slopes of the other sign.", "notes": ["By the search it can also take the charge +1 and +3, at which it wasn't strained.", "All the methods share a supercell and k-point that needn't have the host's symmetry. Where an unpaired electron has nearly equal orbitals to choose from, that can pick one or turn the dipole."], "host_crystal": {"space_group": "P2_1/c", "a_b_c_Å": {"HSE06": [5.127, 5.174, 5.302], "DD-r²SCAN": [5.102, 5.164, 5.274], "r²SCAN": [5.113, 5.182, 5.295]}, "β_in_HSE06_degrees": 99.6, "volume_per_atom_Å3": {"HSE06": 11.56, "DD-r²SCAN": 11.42, "r²SCAN": 11.53}, "bulk_modulus_GPa": {"HSE06": 209, "DD-r²SCAN": 202, "r²SCAN": 195}, "elastic_constants_in_HSE06_GPa": {"C11": 358, "C12": 180, "C13": 107, "C15": 45, "C22": 421, "C23": 174, "C25": -9, "C33": 305, "C35": 2, "C44": 97, "C46": -11, "C55": 101, "C66": 141}, "band_gap_eV": {"HSE06": 5.72, "DD-r²SCAN": 6.59, "r²SCAN": 4.59}, "gap_under_pressure_meV_per_GPa": {"HSE06": 0.4, "DD-r²SCAN": 7.8, "r²SCAN": 5.4}, "dipole_to_add_per_unit_charge_for_the_conduction_band_in_HSE06_eV": [0.9, 1.7, -2.1, 0.0, -2.7, 0.0]}, "states": [{"charge": -1, "net_spin_μB": 0, "structure_in_HSE06": {"point_group_within_0.1_Å": "1", "in_words": "One H lies between the sites, with 2 Hf at 1.98 to 2.12 Å, 1 O at 2.20 Å, 2 O at 2.36 to 2.37 Å and 1 Hf at 2.47 Å. A site of O, which in the perfect crystal has 4 neighbours at a mean 2.20 Å, is empty, with 4 Hf at 2.02 to 2.28 Å from its middle.", "nearest_atoms_Å": ["H 0.44 -0.56 -0.32", "Hf 0.16 -0.87 1.62", "Hf -1.48 -0.48 -1.22", "Hf -2.01 1.65 1.30", "O -1.09 -2.07 0.14", "Hf 0.69 2.12 -0.90", "O 1.98 -1.68 -1.72", "O 0.03 0.67 -2.29", "Hf 0.65 -2.96 -0.84"]}, "Bader_charges_and_volumes_in_HSE06": "H -0.62 e and 6.6 Å³; the perfect host's Hf +2.77 e and 9.8 Å³; the perfect host's O -1.39 e and 12.5 Å³", "elastic_dipole_eV": {"HSE06": [3.8, -1.5, -3.0, -3.0, -4.4, 2.0], "DD-r²SCAN": [4.9, -1.9, -1.1, -2.9, -4.8, 1.8], "r²SCAN": [4.5, -1.8, -1.6, -2.8, -4.4, 1.6]}, "relaxation_volume_Å3": {"HSE06": 0.6, "DD-r²SCAN": 2.0, "r²SCAN": 1.6}, "relaxation_volume_with_the_Fermi_level_at_the_conduction_band_Å3": {"HSE06": 0.5, "DD-r²SCAN": 0.8, "r²SCAN": 0.8}, "slopes_of_the_formation_energy": {"meV_per_%_of_biaxial_strain": {"(0 0 1)": {"HSE06": -65, "DD-r²SCAN": -55, "r²SCAN": -56}}, "meV_per_%_of_strain_under_uniaxial_stress": {"[1 0 0]": {"HSE06": -69, "DD-r²SCAN": -82, "r²SCAN": -76}}}}, {"charge": -2, "net_spin_μB": 1, "structure_in_HSE06": {"point_group_within_0.04_Å": "1", "in_words": "One H lies between the sites, with 2 Hf at 1.97 to 2.05 Å, 3 O at 2.21 to 2.36 Å and 1 Hf at 2.48 Å. A site of O, which in the perfect crystal has 4 neighbours at a mean 2.20 Å, is empty, with 4 Hf at 1.96 to 2.23 Å from its middle. The largest moments, in μB, are 0.27 on Hf, 0.18 on Hf, 0.13 on Hf and 0.13 on Hf.", "nearest_atoms_Å": ["H 0.42 0.56 -0.33", "Hf 0.14 0.83 1.59", "Hf -1.45 0.48 -1.17", "Hf -1.94 -1.60 1.25", "O -1.06 2.14 0.11", "Hf 0.67 -2.10 -0.87", "O 2.00 1.67 -1.71", "O 0.06 -0.66 -2.29", "Hf 0.67 2.98 -0.84"]}, "Bader_charges_and_volumes_in_HSE06": "H -0.61 e and 6.3 Å³", "elastic_dipole_eV": {"HSE06": [8.4, 1.9, -3.1, 2.8, -5.3, -2.8], "DD-r²SCAN": [10.2, 2.0, 0.1, 2.7, -5.9, -2.7], "r²SCAN": [9.2, 1.6, -0.9, 2.5, -5.6, -2.2]}, "relaxation_volume_Å3": {"HSE06": 2.4, "DD-r²SCAN": 4.7, "r²SCAN": 3.9}, "relaxation_volume_with_the_Fermi_level_at_the_conduction_band_Å3": {"HSE06": 2.3, "DD-r²SCAN": 2.2, "r²SCAN": 2.2}, "slopes_of_the_formation_energy": {"meV_per_%_of_biaxial_strain": {"(0 0 1)": {"HSE06": -151, "DD-r²SCAN": -138, "r²SCAN": -134}}, "meV_per_%_of_strain_under_uniaxial_stress": {"[1 0 0]": {"HSE06": -106, "DD-r²SCAN": -124, "r²SCAN": -115}}}}], "levels": [{"transition": "(-1/-2)", "above_the_valence_band_eV": {"HSE06": 5.45, "DD-r²SCAN": 5.95, "r²SCAN": 4.58}, "growth_of_its_distance_from_the_valence_band_meV_per_GPa": {"HSE06": 11, "DD-r²SCAN": 17, "r²SCAN": 14}, "growth_of_its_distance_from_the_conduction_band_meV_per_GPa": {"HSE06": -11, "DD-r²SCAN": -9, "r²SCAN": -9}}], "agreement_of_the_methods": "Each of the defect's volumes and slopes has 3 methods. Of the 10 that aren't close to zero, they agree on every sign, and their range is a median 18% of the largest size. They agree on the order of the charges' volumes.", "series_in_HSE06": {"hydrostatic_pressure": {"volume_change_%": [-1.5, 0.0, 1.5], "pressure_GPa": [3.05, 0.0, -3.16], "band_gap_eV": [5.732, 5.718, 5.723], "charge_-1": {"change_in_formation_energy_meV": [22, 0, -4], "mean_distance_from_H_to_its_2_nearest_Hf_Å": [2.044, 2.051, 2.058], "mean_distance_from_an_empty_site_of_O_to_its_neighbours_Å": [2.128, 2.145, 2.162]}, "charge_-2": {"change_in_formation_energy_meV": [69, 0, -30], "mean_distance_from_H_to_its_2_nearest_Hf_Å": [2.004, 2.008, 2.014], "mean_distance_from_an_empty_site_of_O_to_its_neighbours_Å": [2.07, 2.084, 2.099]}, "(-1/-2)_above_the_valence_band_eV": [5.494, 5.447, 5.421]}, "biaxial_strain_on_(0 0 1)": {"strain_%": [-2.0, -1.0, 0.0, 1.0, 2.0], "stress_GPa": [-8.91, -4.41, 0.0, 4.24, 8.28], "volume_change_per_unit_strain": 1.08, "band_gap_eV": [5.882, 5.782, 5.718, 5.67, 5.63], "rise_of_the_valence_top_beyond_its_mean_slope_meV": [-37, -8, 0, -7, -28], "charge_-1": {"change_in_formation_energy_meV": [140, 66, 0, -65, -133], "mean_distance_from_H_to_its_2_nearest_Hf_Å": [2.059, 2.056, 2.051, 2.046, 2.04], "mean_distance_from_an_empty_site_of_O_to_its_neighbours_Å": [2.125, 2.135, 2.145, 2.156, 2.168]}, "charge_-2": {"change_in_formation_energy_meV": [330, 154, 0, -145, -283], "mean_distance_from_H_to_its_2_nearest_Hf_Å": [2.017, 2.014, 2.008, 2.004, 1.999], "mean_distance_from_an_empty_site_of_O_to_its_neighbours_Å": [2.066, 2.075, 2.084, 2.093, 2.104]}, "(-1/-2)_above_the_valence_band_eV": [5.637, 5.535, 5.447, 5.367, 5.296]}, "uniaxial_stress_along_[1 0 0]": {"strain_%": [-1.0, 0.0, 1.0], "stress_GPa": [-2.48, 0.0, 2.59], "volume_change_per_unit_strain": 0.49, "band_gap_eV": [5.737, 5.718, 5.7], "charge_-1": {"change_in_formation_energy_meV": [70, 0, -67], "mean_distance_from_H_to_its_2_nearest_Hf_Å": [2.045, 2.051, 2.058], "mean_distance_from_an_empty_site_of_O_to_its_neighbours_Å": [2.141, 2.145, 2.149]}, "charge_-2": {"change_in_formation_energy_meV": [108, 0, -103], "mean_distance_from_H_to_its_2_nearest_Hf_Å": [2.004, 2.008, 2.014], "mean_distance_from_an_empty_site_of_O_to_its_neighbours_Å": [2.082, 2.084, 2.086]}, "(-1/-2)_above_the_valence_band_eV": [5.485, 5.447, 5.411]}}, "run_times": ["HSE06 relaxation and search for lower states of the perfect supercell, in the DFT code (144 atoms): 42 s on one H200.", "HSE06 relaxation and search for lower states, in the DFT code, 2 runs (144 atoms): 43 to 46 s each on one H200.", "HSE06 relaxations and searches for lower states under strain of the perfect supercell, in the DFT code, 2 runs (144 atoms): 76 to 92 s each on one H200.", "HSE06 relaxations and searches for lower states under strain of the perfect supercell, in the DFT code (144 atoms): 138 s on one H100.", "HSE06 relaxations and searches for lower states under strain, in the DFT code, 2 runs (144 atoms): 268 to 308 s each on one H200.", "DD-r²SCAN relaxation and search for lower states of the perfect supercell, in the DFT code (144 atoms): 56 s on one H200.", "DD-r²SCAN relaxation and search for lower states, in the DFT code, 2 runs (144 atoms): 65 to 74 s each on one H200.", "r²SCAN relaxation and search for lower states of the perfect supercell, in the DFT code (144 atoms): 178 s on 16 vCPUs (AMD EPYC).", "r²SCAN relaxation and search for lower states, in the DFT code, 2 runs (144 atoms): 411 to 494 s each on 16 vCPUs (AMD EPYC)."]}